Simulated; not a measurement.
{"property": "segregation of a dopant, solute or vacancy to a planar fault", "host": "SiC", "host_structure": "zinc-blende", "fault": "extrinsic stacking fault on (1 1 1)", "guest": "interstitial Na, at a charge of +1", "series": ["Interstitials at the extrinsic stacking fault on (1 1 1) in zinc-blende SiC"], "definition": "A segregation energy is that of the cell with the guest at a site, less that with it at the reference, 10.4 Å from the fault's middle. A negative one means that the fault binds the guest. The cell has a uniform background of opposite charge, and no free carriers. The record is for this charge alone, which needn't be the stable one. The fault is polar: in r²SCAN an electron's potential energy steps by +0.253 eV across it, as the height rises towards the cation face. So a positive guest lies 0.253 eV higher anywhere below the fault, until free carriers screen the step. Its energies are shifted to count from the crystal on the other side, with the repeated cell's own field taken out. Every method takes r²SCAN's step, so they agree more than they otherwise would.", "method": "r²SCAN, with plane waves and PAW, in a fixed periodic cell of 240 sites, in which the faults lie 25 Å apart and the guest 10.7 Å from its images. The learned potential PET-MAD, which knows no charge, relaxed 37 starts, in the empty spheres and bonds near the fault and far from it. r²SCAN relaxed every atom from 20 starts, among them the potential's lowest forms, shaken and without symmetry. The plane waves faded out smoothly about a cutoff of 390 eV, with Gaussian smearing of 0.01 eV, and energies are taken to zero width. The k-mesh was 2×2×1, shifted off Γ. The DFT code's search for lower electronic states ran on each final structure, and included magnetic ones. HSE06 and PBEsol repeated the main sites as single points on r²SCAN's structures, at 390 and 390 eV. The structures were scaled by 1.000 for PBEsol, which brings the pure host to that functional's own volume. There is no spin–orbit coupling, and no vibration or temperature. Neighbours are listed out to 2.30 Å, or to 1.22 times the nearest one's distance if that is more.", "known_errors": "No segregation energy has been checked against a measurement. Wider or longer cells moved ten guests' energies by 0.003 eV (3%) on average, and at most by 0.019. A search with about three times the starts, and harder shakes, changed one of 32 cases drawn at random by over 0.01 eV: an interstitial H, by 0.08. None of those guests had a lone pair.", "segregation_energy_on_the_lowest_site_found_in_or_beside_the_fault_eV": {"r2SCAN": -1.291, "HSE06": -1.276, "PBEsol": -1.223}, "agreement": "The methods agree on the sign. They span 0.068, or 5% of their mean size.", "sites": [{"height_ang": -0.3, "segregation_energy_eV": {"r2SCAN": 0.54}, "r2SCAN": {"neighbours_ang": "4 Si at 2.111, 3 C at 2.208, 3 C at 2.219", "bader_charge_e": 0.74, "gap_on_a_mesh_that_misses_the_band_edges_eV": 2.27}}, {"height_ang": 0.31, "segregation_energy_eV": {"r2SCAN": 0.12, "HSE06": 0.126, "PBEsol": 0.126}, "r2SCAN": {"neighbours_ang": "4 C at 1.986, 6 Si at 2.325", "bader_charge_e": 0.73, "gap_on_a_mesh_that_misses_the_band_edges_eV": 2.29}}, {"height_ang": 2.5, "segregation_energy_eV": {"r2SCAN": -1.291, "HSE06": -1.276, "PBEsol": -1.223}, "r2SCAN": {"neighbours_ang": "3 C at 2.088, 3 Si at 2.190, 3 C at 2.370, 3 Si at 2.476", "bader_charge_e": 0.75, "gap_on_a_mesh_that_misses_the_band_edges_eV": 2.3}}, {"height_ang": -2.54, "segregation_energy_eV": {"r2SCAN": -1.163}, "r2SCAN": {"neighbours_ang": "3 C at 2.088, 3 Si at 2.190, 3 C at 2.370, 3 Si at 2.475", "bader_charge_e": 0.75, "gap_on_a_mesh_that_misses_the_band_edges_eV": 2.16}}, {"height_ang": -4.73, "segregation_energy_eV": {"r2SCAN": 0.236}, "r2SCAN": {"neighbours_ang": "4 C at 1.988, 6 Si at 2.325", "bader_charge_e": 0.73, "gap_on_a_mesh_that_misses_the_band_edges_eV": 2.07}}, {"height_ang": 4.73, "segregation_energy_eV": {"r2SCAN": 0.43}, "r2SCAN": {"neighbours_ang": "1 Si at 2.106, 3 Si at 2.112, 3 C at 2.210, 3 C at 2.218", "bader_charge_e": 0.74, "gap_on_a_mesh_that_misses_the_band_edges_eV": 2.26}}, {"height_ang": 9.76, "segregation_energy_eV": {"r2SCAN": 0.418}, "r2SCAN": {"neighbours_ang": "4 Si at 2.111, 3 C at 2.213, 3 C at 2.219", "bader_charge_e": 0.74, "gap_on_a_mesh_that_misses_the_band_edges_eV": 2.04}}, {"height_ang": 10.37, "role": "the reference", "stands_at_eV": 0.0, "r2SCAN": {"neighbours_ang": "4 C at 1.987, 3 Si at 2.321, 3 Si at 2.326", "bader_charge_e": 0.73, "gap_on_a_mesh_that_misses_the_band_edges_eV": 2.03}}, {"height_ang": -10.38, "segregation_energy_eV": {"r2SCAN": 0.672}, "r2SCAN": {"neighbours_ang": "4 Si at 2.111, 3 C at 2.213, 3 C at 2.219", "bader_charge_e": 0.74, "gap_on_a_mesh_that_misses_the_band_edges_eV": 1.94}}, {"height_ang": -12.28, "segregation_energy_eV": {"r2SCAN": 0.254}, "r2SCAN": {"neighbours_ang": "4 C at 1.987, 3 Si at 2.321, 3 Si at 2.326", "bader_charge_e": 0.73, "gap_on_a_mesh_that_misses_the_band_edges_eV": 1.98}}], "clean_fault_r2SCAN": {"energy_mJ_per_m2": -1.5, "expansion_along_the_normal_ang": 0.015, "volume_for_each_site_ang3": 10.34}, "perfect_crystal_r2SCAN": {"space_group": "F-43m (216)", "unstrained_cell_to_which_the_indices_refer": {"a_ang": 4.356, "b_ang": 4.356, "c_ang": 4.356, "alpha": 90.0, "beta": 90.0, "gamma": 90.0}, "bulk_modulus_at_fixed_shape_and_sites_GPa": 227, "unstrained_gap_eV": 1.72}, "structures_r2SCAN": {"about": "The atoms are those nearest the guest, in Å from it, with z along the fault's normal.", "cell_ang": [[9.241, -5.336, 0.0], [0.0, 10.671, 0.0], [0.0, 0.0, 25.167]], "at_a_height_of_2.5_ang": ["Na 0.000 0.000 0.000", "C -1.595 -0.921 0.983", "C 0.000 1.842 0.983", "C 1.595 -0.921 0.983", "Si -1.684 -0.973 -1.006", "Si 0.000 1.945 -1.006", "Si 1.684 -0.973 -1.006", "C -1.543 0.891 -1.563", "C 0.000 -1.782 -1.563", "C 1.543 0.891 -1.563", "Si -1.598 0.923 1.650", "Si 0.000 -1.845 1.650", "Si 1.598 0.923 1.650"], "at_the_reference": ["Na 0.000 0.000 0.000", "C -1.619 -0.935 0.672", "C 0.000 1.870 0.672", "C 1.619 -0.935 0.672", "C 0.000 0.000 -1.988", "Si -1.641 -0.947 -1.342", "Si 0.000 1.894 -1.342", "Si 1.641 -0.947 -1.342", "Si -1.638 0.945 1.354", "Si 0.000 -1.891 1.354", "Si 1.638 0.945 1.354"]}, "run_times": ["r²SCAN relaxation of the perfect crystal, in the DFT code (2 atoms): 8 s on 8 vCPUs (AMD EPYC).", "r²SCAN relaxation of a fault, with single points of it and of the perfect crystal, in the DFT code, 2 runs (20 to 38 atoms): 52 to 78 s each on 16 vCPUs (AMD EPYC, Intel Xeon 6975P-C).", "a search of a guest's sites and forms on the learned potential PET-MAD (240 atoms): 478 s on 16 vCPUs (AMD EPYC).", "r²SCAN runs of the wide cell without a guest, in the DFT code, 2 runs (240 atoms): 12 to 117 s each on 16 vCPUs (AMD EPYC 9755, Intel Xeon).", "r²SCAN relaxation and single point of a guest at one site, in the DFT code, 20 runs (241 atoms): 108 to 376 s each on 16 vCPUs (AMD EPYC, Intel Xeon).", "HSE06 single points on r²SCAN's structures, in the DFT code (241 atoms): 33 s on one H100.", "PBEsol search for the perfect crystal's volume, in the DFT code (2 atoms): 3 s on 8 vCPUs (AMD EPYC).", "PBEsol single points on r²SCAN's structures, in the DFT code, 3 runs (241 atoms): 75 to 105 s each on 16 vCPUs (AMD EPYC 9755, Intel Xeon, Intel Xeon 6975P-C)."]}